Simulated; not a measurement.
{"material": "P-3m1 MgBe₂N₂(0001) on Fm-3m Li₂O(111)", "family": "junctions of semiconductors and insulators", "design": {"substrate": "Li2O", "film": "MgBe2N2", "fit": 1}, "method": "One abrupt interface between two stoichiometric slabs in vacuum, at 0 K, with the film strained to the substrate. Indices are on the axes of each space group's standard setting. Each crystal was relaxed beforehand in r²SCAN+rVV10 in VASP. The learned potential PET-MAD ranked its faces and endings, and with D3 chose the arrangement, and but for magnetic metals and some other magnets set the film's thinning and inner displacements and each slab's far face, which DFT holds as they are. r²SCAN+rVV10 in our DFT code (PAW, 480 eV, dipole correction) relaxed up to 6 Å on each side of the interface, and the same atoms of each slab alone, for up to three pairs of endings. The values are those of the pair with the highest work of separation less the cost of its two cuts, which is the potential's less what the bare slabs gain in DFT. Band edges are those of the unstrained bulk crystals in HSE06, plus any spin–orbit shift from r²SCAN in VASP, lined up by the atoms' potentials in each slab's middle, and followed to the interface along any field there.", "check_against_measurements": {"summary": "The valence offsets were compared with published measurements on 103 pairs, whatever face was measured, and the conduction offsets on 40, many of them derived from measured gaps. They were 0.91 and 0.93 eV off (root mean square). Half of the valence offsets were within 0.38 eV, but 19 missed by over 1 eV, and the worst by 3.9 eV. Sorted afterwards, those with a face that is said to be made neutral by a partly filled plane, or with a warning of a field, did no better than predicting no change, and those with a gap of over 6 eV were about 1.2 eV off. The work and the dipole are unchecked. About a fifth of the library was added after this comparison: most of its magnets, ordered alloys and semimetals, every crystal of over 24 atoms, and those with Pr, Nd or a noble gas.", "properties": {"valence offset": {"bar": "missed, with a mean error in a change of 0.92 eV, against a bar of 0.35 and 1.76 for predicting no change", "least_change_taken_as_resolved": "0.95 eV"}, "conduction offset": {"bar": "missed, with a mean error in a change of 0.70 eV, against a bar of 0.35 and 1.42 for predicting no change", "least_change_taken_as_resolved": "0.95 eV"}}}, "known_limit": "Our DFT code often warns that a k-mesh, which is shifted off Γ, lacks the crystal's symmetry. For 107 bulk crystals with that warning, the HSE06 gaps were within 0.1 eV of VASP's. Its effect on the slabs is untested.", "warnings": ["Nothing tests how far the two crystals would react in time, or whether this interface could be grown. Other faces, endings or oxygen contents can give very different values."], "substrate": {"formula": "Li2O", "space_group": "Fm-3m", "lattice_lengths_A": [4.565, 4.565, 4.565], "face": "(111)", "cells_in_the_ending": 1, "outer_planes_before_relaxing": "Li, O at 0.7 Å, Li at 1.3 Å, Li at 2.6 Å", "on_the_relaxed_bare_face": "each element's outermost atom lies at a depth of 0.0 Å for Li and 0.6 Å for O", "hse06_gap_eV": 6.67, "r2scan_rvv10_gap_without_spin_orbit_coupling_eV": 5.72, "spin_orbit_coupling_included": false, "bare_ionisation_energy_eV": 4.97, "bare_electron_affinity_eV": -1.69}, "film": {"formula": "MgBe2N2", "space_group": "P-3m1", "lattice_lengths_A": [2.937, 2.937, 5.053], "face": "(0001)", "cells_in_the_ending": 1, "outer_planes_before_relaxing": "Be, N at 0.5 Å, Mg at 1.9 Å", "on_the_relaxed_bare_face": "each element's outermost atom lies at a depth of 0.0 Å for Be, 0.4 Å for N and 1.8 Å for Mg", "note": "The lattice lengths are the unstrained crystal's, and the bare levels the strained film's.", "hse06_gap_eV": 5.43, "r2scan_rvv10_gap_without_spin_orbit_coupling_eV": 4.77, "spin_orbit_coupling_included": false, "bare_ionisation_energy_eV": 4.68, "bare_electron_affinity_eV": -0.74}, "fit": "4 cells of MgBe₂N₂(0001) on 3 of Li₂O(111), with [2-1-10] along [1-21], in 27.1 Å² and 143 atoms; the film is strained by −4.8% and −4.8% in the plane and +1.5% along its normal", "values": {"valence_offset_eV": 0.56, "conduction_offset_eV": -0.68, "work_of_separation_J_per_m2": 0.36, "shortest_distance_across_A": 2.51, "interface_dipole_eV": 0.27, "alignment": "straddling (type I), with the lower conduction edge in MgBe₂N₂ and the higher valence edge in MgBe₂N₂"}, "standard_errors": {}, "definitions": {"valence_offset_eV": "The film's valence edge less the substrate's.", "conduction_offset_eV": "The film's conduction edge less the substrate's.", "work_of_separation_J_per_m2": "The energy to part the interface into two relaxed slabs, with the film still strained.", "shortest_distance_across_A": "The shortest distance between an atom of the substrate and one of the film.", "interface_dipole_eV": "How far joining raises the film's levels against the substrate's, from where a common vacuum level puts them."}, "search": ["the learned potential PET-MAD, with D3's dispersion, relaxed 32 placings, and has a work of separation of 0.61 J/m² for this one", "Li₂O ends, before relaxing and in one cell of its face, in Li, O at 0.7 Å, Li at 1.3 Å, Li at 2.6 Å", "MgBe₂N₂ ends, before relaxing and in one cell of its face, in Be, N at 0.5 Å, Mg at 1.9 Å"], "other_endings": [], "bonding": "shortest distance across 2.51 Å (Be–Li, the film's atom first); contacts within 1.17 times their covalent radii and 0.7 Å of both atoms' shortest: Be–Li 11.1 per nm² at 2.51–2.53 Å", "structure": {"cell_A": [[0.0, 5.591, 0.0], [-4.842, -2.795, 0.0], [0.0, 0.0, 51.2]], "symbols": "Li O Li Li O Li Li O Li Li O Li Li O Li Li O Li Li O Li Li O Li Li O Li Li O Li Li O Li Li O Li Li O Li Li O Li Li O Li Li O Li Li O Li Li O Li Li O Li Li O Li Li O Li Be N Mg N Be Be N Mg N Be Be N Mg N Be Be N Mg N Be Be N Mg N Be Be N Mg N Be Be N Mg N Be Be N Mg N Be Be N Mg N Be Be N Mg N Be Be N Mg N Be Be N Mg N Be Be N Mg N Be Be N Mg N Be Be N Mg N Be Be N Mg N Be", "substrate_atoms": 63, "positions_from_the_learned_potential_A": [[-3.23, 1.86, 6.59], [-4.84, 2.79, 7.22], [-1.61, 0.93, 7.88], [-4.84, 2.79, 9.19], [-1.61, 0.93, 9.85], [-3.23, 1.86, 10.49], [-1.61, 0.93, 11.8], [-3.23, 1.86, 12.46], [0.0, 5.59, 13.12], [-3.23, 1.86, 14.44], [0.0, 0.0, 15.09], [-1.61, 0.93, 15.75], [0.0, 0.0, 17.07], [-1.61, 0.93, 17.73], [-3.23, 1.86, 18.39], [-1.61, 0.93, 19.68], [-3.24, 1.87, 20.35], [-0.0, -0.0, 21.0], [-3.2, 1.87, 22.3], [-3.23, 0.01, 22.92], [-1.61, 0.88, 23.52], [-4.84, -0.93, 6.59], [-1.61, 2.79, 7.22], [-3.22, 3.73, 7.88], [-1.61, 2.79, 9.19], [-3.22, 3.73, 9.85], [-4.84, -0.93, 10.49], [-3.23, 3.73, 11.8], [-0.0, 1.86, 12.46], [-1.61, 2.8, 13.12], [-0.0, 1.86, 14.44], [-1.61, 2.8, 15.09], [-3.23, 3.73, 15.75], [-1.61, 2.8, 17.07], [-3.23, -1.86, 17.73], [-0.0, 1.86, 18.39], [-3.23, -1.86, 19.68], [-0.0, 1.86, 20.35], [-1.62, 2.8, 20.97], [-0.02, 1.9, 22.29], [-0.01, -0.0, 23.04], [-3.3, -1.84, 23.54], [-1.61, 4.66, 6.59], [-3.23, -0.0, 7.22], [-4.84, 0.93, 7.88], [-3.23, -0.0, 9.19], [-4.84, 0.93, 9.85], [-1.61, 4.66, 10.49], [-0.0, 3.73, 11.8], [-1.61, 4.66, 12.46], [-3.23, -0.0, 13.12], [-1.61, 4.66, 14.44], [-3.23, -0.0, 15.09], [-0.0, 3.73, 15.75], [-3.23, -0.0, 17.07], [-0.0, 3.73, 17.73], [-1.61, 4.66, 18.39], [-4.84, 0.94, 19.68], [-1.61, 4.66, 20.35], [-3.23, 0.0, 20.98], [-1.63, 4.63, 22.3], [-1.62, 2.8, 22.93], [-4.79, 0.97, 23.55], [-4.07, -1.44, 44.61], [-0.04, 2.75, 44.24], [-0.84, 1.36, 42.79], [-4.07, -1.44, 41.38], [-0.03, 2.75, 40.91], [-4.07, -1.44, 39.56], [-0.04, 2.75, 39.09], [-0.84, 1.36, 37.68], [-4.07, -1.44, 36.27], [-0.04, 2.75, 35.8], [-4.07, -1.44, 34.43], [-0.04, 2.75, 33.96], [-0.84, 1.36, 32.55], [-4.07, -1.44, 31.14], [-0.04, 2.75, 30.67], [-4.07, -1.44, 29.32], [-0.03, 2.75, 28.85], [-0.84, 1.34, 27.44], [-4.05, -1.45, 25.96], [-0.05, 2.72, 25.65], [-4.07, 1.36, 44.61], [-0.04, 5.55, 44.24], [-0.84, 4.15, 42.79], [-4.07, 1.36, 41.38], [-0.03, 5.55, 40.91], [-4.07, 1.36, 39.56], [-0.04, 5.55, 39.09], [-0.84, 4.15, 37.68], [-4.07, 1.36, 36.27], [-0.04, 5.55, 35.8], [-4.07, 1.36, 34.43], [-0.04, 5.55, 33.96], [-0.84, 4.15, 32.55], [-4.07, 1.36, 31.14], [-0.04, 5.55, 30.67], [-4.07, 1.35, 29.32], [-0.04, 5.55, 28.85], [-0.83, 4.16, 27.44], [-4.1, 1.34, 25.95], [-0.03, 5.55, 25.48], [-1.65, -0.04, 44.61], [-2.46, 1.36, 44.24], [-3.26, -0.04, 42.79], [-1.65, -0.04, 41.38], [-2.46, 1.36, 40.91], [-1.65, -0.04, 39.56], [-2.46, 1.36, 39.09], [-3.26, -0.04, 37.68], [-1.65, -0.04, 36.27], [-2.46, 1.35, 35.8], [-1.65, -0.04, 34.43], [-2.46, 1.36, 33.96], [-3.26, -0.04, 32.55], [-1.65, -0.04, 31.14], [-2.46, 1.35, 30.67], [-1.65, -0.04, 29.32], [-2.46, 1.35, 28.85], [-3.26, -0.04, 27.44], [-1.64, -0.02, 25.96], [-2.49, 1.38, 25.65], [-1.65, 2.75, 44.61], [-2.46, 4.15, 44.24], [-3.26, 2.75, 42.79], [-1.65, 2.75, 41.38], [-2.46, 4.15, 40.91], [-1.65, 2.75, 39.56], [-2.46, 4.15, 39.09], [-3.26, 2.75, 37.68], [-1.65, 2.75, 36.27], [-2.46, 4.15, 35.8], [-1.65, 2.75, 34.43], [-2.46, 4.15, 33.96], [-3.26, 2.75, 32.55], [-1.65, 2.75, 31.14], [-2.46, 4.15, 30.67], [-1.65, 2.75, 29.31], [-2.46, 4.15, 28.85], [-3.28, 2.76, 27.44], [-1.65, 2.75, 26.07], [-2.42, 4.16, 25.66]], "relaxed_positions_A": [[-3.23, 1.86, 6.59], [-4.84, 2.79, 7.22], [-1.61, 0.93, 7.88], [-4.84, 2.79, 9.19], [-1.61, 0.93, 9.85], [-3.23, 1.86, 10.49], [-1.61, 0.93, 11.8], [-3.23, 1.86, 12.46], [0.0, 5.59, 13.12], [-3.23, 1.86, 14.44], [0.0, 0.0, 15.09], [-1.61, 0.93, 15.75], [0.0, 0.0, 17.07], [-1.61, 0.93, 17.73], [-3.23, 1.86, 18.39], [-1.61, 0.93, 19.69], [-3.23, 1.87, 20.34], [-0.0, -0.0, 21.01], [-3.2, 1.86, 22.31], [-3.23, 0.0, 22.94], [-1.6, 0.89, 23.58], [-4.84, -0.93, 6.59], [-1.61, 2.79, 7.22], [-3.22, 3.73, 7.88], [-1.61, 2.79, 9.19], [-3.22, 3.73, 9.85], [-4.84, -0.93, 10.49], [-3.23, 3.73, 11.8], [0.0, 1.86, 12.46], [-1.61, 2.8, 13.12], [0.0, 1.86, 14.44], [-1.61, 2.8, 15.09], [-3.23, 3.73, 15.75], [-1.61, 2.8, 17.07], [-3.23, -1.86, 17.73], [0.0, 1.86, 18.39], [-3.23, -1.86, 19.69], [-0.0, 1.86, 20.34], [-1.61, 2.8, 20.99], [-0.01, 1.89, 22.31], [-0.0, -0.0, 22.99], [-3.28, -1.86, 23.58], [-1.61, 4.66, 6.59], [-3.23, -0.0, 7.22], [-4.84, 0.93, 7.88], [-3.23, -0.0, 9.19], [-4.84, 0.93, 9.85], [-1.61, 4.66, 10.49], [0.0, 3.73, 11.8], [-1.61, 4.66, 12.46], [-3.23, 0.0, 13.12], [-1.61, 4.66, 14.44], [-3.23, 0.0, 15.09], [0.0, 3.73, 15.75], [-3.23, 0.0, 17.07], [0.0, 3.73, 17.73], [-1.61, 4.66, 18.39], [-4.84, 0.93, 19.69], [-1.61, 4.66, 20.34], [-3.23, -0.0, 21.0], [-1.63, 4.63, 22.31], [-1.61, 2.8, 22.96], [-4.8, 0.97, 23.59], [-4.07, -1.44, 44.89], [-0.03, 2.75, 44.52], [-0.84, 1.35, 43.07], [-4.07, -1.44, 41.66], [-0.03, 2.75, 41.19], [-4.07, -1.44, 39.84], [-0.03, 2.75, 39.37], [-0.84, 1.35, 37.96], [-4.07, -1.44, 36.55], [-0.03, 2.75, 36.08], [-4.07, -1.44, 34.71], [-0.03, 2.75, 34.24], [-0.84, 1.35, 32.83], [-4.07, -1.44, 31.42], [-0.03, 2.75, 30.95], [-4.07, -1.44, 29.59], [-0.03, 2.75, 29.12], [-0.84, 1.35, 27.7], [-4.05, -1.45, 26.22], [-0.04, 2.73, 25.9], [-4.07, 1.36, 44.89], [-0.03, 5.55, 44.52], [-0.84, 4.15, 43.07], [-4.07, 1.35, 41.66], [-0.03, 5.55, 41.19], [-4.07, 1.36, 39.84], [-0.03, 5.55, 39.37], [-0.84, 4.15, 37.96], [-4.07, 1.35, 36.55], [-0.03, 5.55, 36.08], [-4.07, 1.36, 34.71], [-0.03, 5.55, 34.24], [-0.84, 4.15, 32.83], [-4.07, 1.35, 31.42], [-0.03, 5.55, 30.95], [-4.07, 1.35, 29.59], [-0.03, 5.55, 29.12], [-0.84, 4.15, 27.7], [-4.09, 1.35, 26.22], [-0.03, 5.55, 25.81], [-1.65, -0.04, 44.89], [-2.45, 1.36, 44.52], [-3.26, -0.04, 43.07], [-1.65, -0.04, 41.66], [-2.45, 1.35, 41.19], [-1.65, -0.04, 39.84], [-2.46, 1.36, 39.37], [-3.26, -0.04, 37.96], [-1.65, -0.04, 36.55], [-2.46, 1.35, 36.08], [-1.65, -0.04, 34.71], [-2.46, 1.36, 34.24], [-3.26, -0.04, 32.83], [-1.65, -0.04, 31.42], [-2.46, 1.35, 30.95], [-1.65, -0.04, 29.59], [-2.46, 1.35, 29.12], [-3.26, -0.04, 27.7], [-1.65, -0.03, 26.23], [-2.48, 1.37, 25.9], [-1.65, 2.75, 44.89], [-2.45, 4.15, 44.52], [-3.26, 2.75, 43.07], [-1.65, 2.75, 41.66], [-2.45, 4.15, 41.19], [-1.65, 2.75, 39.84], [-2.46, 4.15, 39.37], [-3.26, 2.75, 37.96], [-1.65, 2.75, 36.55], [-2.46, 4.15, 36.08], [-1.65, 2.75, 34.71], [-2.46, 4.15, 34.24], [-3.26, 2.75, 32.83], [-1.65, 2.75, 31.42], [-2.46, 4.15, 30.95], [-1.65, 2.75, 29.59], [-2.46, 4.15, 29.12], [-3.27, 2.75, 27.7], [-1.65, 2.75, 26.3], [-2.43, 4.16, 25.9]], "largest_force_eV_per_A": 0.048}, "notes_on_the_results": {"warnings": ["In the slab of MgBe₂N₂, the elements' potentials have shifted from the bulk's by amounts that differ by 0.35 eV, and their mean places its edges."]}, "run_times": ["structure search with the learned potential PET-MAD and D3 (143 atoms): 305 s on 16 vCPUs (AMD EPYC).", "r²SCAN+rVV10 potentials and edges of a bulk crystal in our DFT code, 2 runs (3 to 5 atoms): 4 s each on 16 vCPUs (AMD EPYC).", "HSE06 band edges of a bulk crystal in our DFT code, 2 runs (3 to 5 atoms): 4 to 5 s each on 16 vCPUs (AMD EPYC).", "r²SCAN+rVV10 relaxation of a slab in our DFT code, 3 runs (63 to 143 atoms): 31 to 566 s each on 16 vCPUs (AMD EPYC, Intel Xeon).", "r²SCAN+rVV10 single point of a slab in our DFT code, 3 runs (63 to 143 atoms): 40 to 126 s each on 16 vCPUs (AMD EPYC, Intel Xeon)."]}